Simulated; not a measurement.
{"formula": "BaPd2InSi", "space_group": "P4/nmm", "property": "plasma frequency and Fermi velocity", "method": {"name": "r²SCAN", "program": "The DFT code and BoltzTraP2 26.3.1", "known_error": "In our tests on 28 metals, its plasma frequencies missed the measured ones by 13% in the median and were mostly too high, most of all in the magnets Fe and FeSn, at 1.7 and 2.6 times the measured."}, "notes": ["BoltzTraP2 interpolated the bands from 234 irreducible k-points. The sums over the Fermi surface are at 300 K, without spin–orbit coupling. The plasma frequency is Drude's, unscreened. All electrons are taken to have one mean free path λ, which isn't calculated. Correlations that make electrons heavier are left out."], "values": {"plasma_frequency_eV": 4.25, "rms_fermi_velocity_1e5_m_per_s": 4.8, "resistivity_times_mean_free_path_1e-16_ohm_m2": 14.3, "lowest_plasma_frequency_eV": 3.38, "highest_plasma_frequency_eV": 4.63, "resistivity_times_mean_free_path_along_best_axis_1e-16_ohm_m2": 11.8, "resistivity_times_mean_free_path_along_worst_axis_1e-16_ohm_m2": 25.3}, "structure": {"origin_choice": 2, "cell": {"a": 4.514, "c": 10.767}, "sites": [["Ba", "2c", 0.25, 0.25, 0.2364], ["Pd", "2a", 0.75, 0.25, 0], ["Pd", "2c", 0.25, 0.25, 0.6636], ["In", "2b", 0.75, 0.25, 0.5], ["Si", "2c", 0.25, 0.25, 0.8975]], "relaxed_in": "r²SCAN", "starting_structure": "a guess, made by putting other elements into a known structure and scaling its cell"}, "ground_state": {"method": "r²SCAN", "program": "dft", "energy_above_hull_meV_per_atom": 38, "magnetic_order": "none"}, "notes_on_the_results": {"notes": ["The plasma frequency is 4.63 eV in the ab plane and 3.38 along c, with a root mean square of 4.25. On their own k-mesh, these sums have 0.66 states per eV and atom at the Fermi level.", "The resistivity times λ is 11.8 × 10⁻¹⁶ Ω m² in the ab plane and 25.3 along c, with a harmonic mean of 14.3."]}, "run_times": {"this_property": ["r²SCAN single point with band energies (10 atoms, 196 k-points, bands at 42 k-points): 19 s on 4 vCPUs (AMD EPYC).", "r²SCAN single point with band energies, 4 runs (10 atoms, 196 k-points): from 10 s (bands at 234 k-points) to 18 s (bands at 320 k-points) on 16 vCPUs (AMD EPYC), summing to 56 s.", "BoltzTraP2, band interpolation and Boltzmann transport, 3 runs (10 atoms, 8 bands): from 5 s (42 irreducible k-points) to 5 s (234 irreducible k-points) on 4 vCPUs (AMD EPYC), summing to 15 s.", "Together these used 17 vCPU-minutes."]}}